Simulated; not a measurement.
{"formula": "CuAl5Te8", "space_group": "C2", "property": "band gap", "method": {"name": "HSE06, without phonons or spin–orbit coupling, but for the values that name the coupling", "program": "dft", "known_error": "In our tests on 80 compounds of Cu or Ag, HSE06 missed the measured gap by 0.35 eV on average, and was usually too narrow."}, "notes": ["The change that spin–orbit coupling makes to the gap is from HSE06 made self-consistent with it.", "Coordinates of k are in the reciprocal axes of the conventional cell."], "values": {"band_gap_eV": 1.64, "gap_type": "direct", "valence_top_at": "Γ", "conduction_bottom_at": "Γ", "least_direct_gap_eV": 1.64, "band_gap_with_spin_orbit_eV": 1.46, "least_direct_gap_with_spin_orbit_eV": 1.46}, "structure": {"cell": {"a": 8.445, "b": 11.824, "c": 8.45, "beta": 89.91}, "sites": [["Cu", "2a", 0, 0, 0], ["Al", "2a", 0, 0.488, 0], ["Al", "2b", 0, 0.0107, 0.5], ["Al", "2b", 0, 0.499, 0.5], ["Al", "4c", 0.237, 0.2493, 0.7545], ["Te", "4c", 0.009, 0.6318, 0.7524], ["Te", "4c", 0.0194, 0.1299, 0.2441], ["Te", "4c", 0.243, 0.8686, 0.9879], ["Te", "4c", 0.2466, 0.8678, 0.5146]], "relaxed_in": "r²SCAN+rVV10", "starting_structure": "a guess, made by putting other elements into another crystal's structure, and relaxing or resizing it with learned potentials"}, "ground_state": {"method": "r²SCAN+rVV10", "program": "dft", "energy_above_hull_meV_per_atom": 0, "band_gap_eV": 1.18, "band_gap_with_spin_orbit_eV": 1.06, "magnetic_order": "none"}, "notes_on_the_results": {"notes": ["The conduction bands are as low at the zone-boundary point k = (0, 1, 0), to within 0.01 eV."]}, "run_times": {"this_property": ["HSE06 single point with band energies (14 atoms, 45 k-points, bands at 4 k-points): 55 s on 32 vCPUs (AMD EPYC).", "HSE06 single point with band energies (14 atoms, 8 k-points, bands at 1 k-point): 27 s on 16 vCPUs (AMD EPYC).", "HSE06+SOC single point with band energies (14 atoms, 8 k-points, bands at 1 k-point): 2.0 min on 32 vCPUs (AMD EPYC).", "Together these used 1.7 vCPU-hours."]}}